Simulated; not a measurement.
{"formula": "Pd12Pt6Sn", "space_group": "R-3", "property": "Bader charges", "method": {"name": "r²SCAN, with Bader's analysis of the density", "program": "our DFT code", "known_error": "In our tests on over 100 crystals, our DFT code's and VASP's mean charges of an element differed by 0.01 e in the median, and by about 0.3 e at most, in perchlorates, where our DFT code's match a calculation with all the electrons."}, "notes": ["A Bader charge is not an oxidation state: in a salt it's usually smaller, and in an alloy it also counts how the atoms share the space.", "Our own script averages the atoms' charges, and gives any maximum of the density on a bond between two like atoms of a non-metal or metalloid to those atoms.", "Electrons between the atoms, as in an electride, count as an atom's unless the density has a maximum there.", "The values leave out spin–orbit coupling."], "caution": "The crystal's structure or ground state is in some doubt; see the notes after the results.", "structure": {"cell": {"a": 12.117, "c": 6.821}, "sites": [["Pd", "18f", 0.0173, 0.1402, 0.6655], ["Pd", "18f", 0.0697, 0.5598, 0.6683], ["Pt", "18f", 0.0358, 0.2821, 0.3287], ["Sn", "3a", 0, 0, 0]], "relaxed_in": "r²SCAN", "starting_structure": "a guess, made by putting other elements into another crystal's structure, and relaxing or resizing it with learned potentials"}, "values": {"mean_charges_e": {"Pd": 0.0, "Pt": -0.16, "Sn": 0.96}, "mean_basin_volumes_Å3": {"Pd": 14.6, "Pt": 16.6, "Sn": 14.6}}, "ground_state": {"method": "r²SCAN", "program": "our DFT code", "energy_above_hull_meV_per_atom": 6, "magnetic_order": "ferromagnetic", "kind_of_order_is_decided_in_this_method": false}, "notes_on_the_results": {"notes": ["The remaining notes are on the crystal's structure and ground state.", "The magnetic order is undecided, since the lowest states are too close to rank with confidence. DFT often gives a metal weak moments that the real one lacks, so this one's may not be real.", "The moments vanish in a run with spin–orbit coupling, so the magnetic order that is given may exist only without it."]}, "run_times": {"this_property": ["Our DFT code, r²SCAN single point with Bader charges (19 atoms, 320 k-points, spin-polarised): 2.4 min on 16 vCPUs (Intel Xeon)."]}}